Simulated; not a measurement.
{"reaction": "Ir(hfac)(CO)2 + SiH2Cl2 → Ir(SiH2Cl)(hfac)Cl(CO)2", "what": "Oxidative addition in the gas: the metal inserts into the Si–Cl bond of SiH2Cl2.", "abbreviations": {"hfac": "hexafluoroacetylacetonate, C5HO2F6"}, "about": "One reaction of two uncharged molecules in the gas. The first is a precursor for atomic layer or chemical vapour deposition, a fragment of one or the product of its earlier exchanges, and the other a co-reactant, etchant, by-product or radical that it may meet. Such reactions run where doses overlap, and are only analogues of those on a surface. The reaction was listed by rule, so the same pair may react faster in another way, and its molecules may never have been made. Each is taken as a monomer, though some, such as BH3 and many of Al's, dimerise. Formulas show which atoms are joined, and no multiple bonds.", "method": {"program": "PySCF 2.15.1, in Gaussian basis sets with density fitting. Elements beyond Kr have scalar-relativistic core potentials, and lighter ones no relativity.", "search": "The learned potential OrbMol-v2 searched each molecule's shapes, conformers and spins. It sought the path from random guesses with the bonds half made, and by drawing the free molecules together, and followed each saddle down on both sides. Isomers of one complex are taken to interconvert freely.", "structures": "The lowest few forms of each molecule and the lowest path's saddles were relaxed in ωB97X-D3(BJ), in def2-TZVP with def2-SVP on C and H. So were that path's intermediates, and the reactants' complex and the deepest one where the potential binds them by over 34 kJ/mol, in one whole spin. That functional also gave the harmonic vibrations (by finite differences), the dipoles, the Mayer bond orders and the Hirshfeld charges, whose free atoms are spherical, spin-restricted Hartree–Fock ones.", "energies": "Single points on those structures in def2-TZVPD, with no counterpoise correction. ωB97M-V is the main method, and each molecule has the spin that is lowest in it. Open shells are unrestricted, and so is a singlet saddle, pair's complex or molecule with a partly filled d shell, where ωB97X-D3(BJ) finds that lower. Those states were tested for stability only in that functional, from which the others start. The d⁰ molecules of Cr, Ru and Os were tested too, unless a doubt says otherwise, but are taken as open shells only where all four functionals prefer that by 8 kJ/mol or more, since exact exchange favours it. Other singlet molecules are restricted and untested. r²SCAN has no exact exchange, and usually puts barriers too low. Spin–orbit coupling is left out, but for the levels of free O, OH and halogen atoms, which are from separate first-order PBE0 runs in our DFT code.", "thermal_terms": "Ideal gases at 1 bar, of rigid rotors with unscaled harmonic vibrations, each in one conformer. The entropy of modes under about 100 cm⁻¹ is damped by Grimme's formula. All the methods share these terms.", "rates": "Transition-state theory from the free reactants over each saddle, with Eckart's tunnelling. That is in series with their meeting, as hard spheres 5 Å across, and with the products' parting, by detailed balance with such a meeting (or for a single product, with its falling apart at kT/h). They're forward rates, in the limit of high pressure, with any complex in a steady state. An error of 10 kJ/mol changes one eightfold at 300 °C. The shared entropies' error can be tenfold too, and isn't in the spread."}, "known_errors": ["Against measurements on small molecules, ωB97M-V missed three of our five marks. Its reaction enthalpies are off by 7 kJ/mol on average (8%) in 27 cases with no transition metal, which passed, and by 20 (24%) in 14 with one, which missed. Its 16 rates of abstraction are off threefold on average, which passed. Its 12 other rates are off twentyfold, and their changes between like cases by 106%, which missed. The worst are its only two of transition metals: Ti(NMe2)4 with NH3 is ten million times too slow, for no known reason, and Fe(CO)4 with H2, which changes spin, 20,000 times too fast. Its 20 activation energies are off by 7 kJ/mol (42%), which missed. In that order CCSD(T), which lacks that Ti case, is off by 6%, 16%, elevenfold, eightfold and 21%. Four more cases have no calculated rate. Nearly all the rates are of silanes and germanes, and none is of Mo, W, Ru, Rh or Ir, nor of an exchange between centres, a silylation, an addition to an oxo or a transfer of O.", "In 47 random cases with a rate, most of them small, a separate search from other random starts gave one over ten times higher in 1 (2%), by 300,000 times, and over ten times lower in 2.", "DFT refines only the potential's lowest saddle for a stage, unless that fails. "], "molecules": {"Ir(hfac)(CO)2": {"spin": "singlet", "charges_e": ["Ir +0.10"], "dipole_D": 0.32, "symmetry_number": 2}, "SiH2Cl2": {"spin": "singlet", "reacting_bonds": ["Si–Cl 2.04 Å, order 1.18"], "charges_e": ["Si +0.35"], "dipole_D": 1.23, "symmetry_number": 2}, "Ir(SiH2Cl)(hfac)Cl(CO)2": {"spin": "singlet", "reacting_bonds": ["Ir–Si 2.35 Å, order 0.86", "Ir–Cl 2.33 Å, order 0.77"], "charges_e": ["Ir +0.20"], "dipole_D": 2.45, "symmetry_number": 1}}, "the_parted_bond_in_the_product": "Si–Cl 3.06 Å, order 0.11", "reaction_enthalpy_at_298_K_kJ_mol": {"ωB97M-V": -6.6, "PW6B95-D3(BJ)": 6.8, "PBE0-D3(BJ)": -3.1, "r²SCAN-D4": -6.2, "range": "13.4 kJ/mol, of values near zero", "signs": "differ"}, "of_which_zero_point_kJ_mol": 2.1, "reaction_entropy_at_298_K_J_mol_K": -172.4, "ωB97M-V_reaction_free_energy_at_1_bar_kJ_mol": {"100 °C": 58.6, "200 °C": 76.9, "300 °C": 95.0, "400 °C": 113.0}, "paths": [{"whole_spin": "singlet", "tries": 160, "path": "The lowest found. A lower one may exist.", "stages": [{"saddle_between": "the reactants' complex and the product, by descents on the potential, whose saddle is like this one", "imaginary_mode_cm-1": "132i", "enthalpy_over_the_free_reactants_at_298_K_kJ_mol": {"ωB97M-V": 84.1, "PW6B95-D3(BJ)": 86.0, "PBE0-D3(BJ)": 81.5, "r²SCAN-D4": 77.5, "range": "8.5 kJ/mol, 10% of their mean size", "signs": "agree"}, "of_which_zero_point_kJ_mol": 0.9, "entropy_at_298_K_J_mol_K": -176.6, "parting": ["Si–Cl 2.22 Å, order 0.83"], "forming": ["Ir–Si 2.59 Å, order 0.50", "Ir–Cl 2.51 Å, order 0.36"], "charge_on_the_first_reactants_atoms_e": 0.08, "structure_Å": "Ir 0.00 0.00 0.00; C 0.17 0.14 -1.86; O 0.25 0.19 -2.99; C -0.93 1.59 0.06; O -1.49 2.58 0.12; O -0.60 -2.17 -0.12; C -0.76 -2.89 0.88; C -0.65 -2.55 2.24; H -0.81 -3.32 2.98; C -0.40 -1.26 2.69; O -0.18 -0.19 2.04; C -0.36 -0.99 4.21; F -1.29 -0.09 4.54; F 0.84 -0.51 4.56; F -0.58 -2.10 4.93; C -1.12 -4.36 0.52; F -2.23 -4.38 -0.25; F -1.35 -5.12 1.60; F -0.12 -4.91 -0.18; Cl 2.25 -1.07 0.32; Si 2.27 1.15 0.46; H 3.75 1.14 0.52; H 1.77 1.63 1.76; Cl 2.07 2.54 -1.07"}]}], "rates": {"°C": [100, 200, 300, 400], "log10_rate_constant_cm3_per_molecule_and_s": {"ωB97M-V": [-27.5, -24.9, -23.2, -22.0], "PW6B95-D3(BJ)": [-27.8, -25.1, -23.4, -22.2], "PBE0-D3(BJ)": [-27.2, -24.7, -23.0, -21.8], "r²SCAN-D4": [-26.6, -24.2, -22.6, -21.5], "range": [1.2, 0.9, 0.8, 0.7]}, "ωB97M-V_log10_chance_per_collision": [-17.9, -15.4, -13.7, -12.5], "ωB97M-V_limited_at_300_°C_by": "a saddle", "ωB97M-V_tunnelling_factor_at_the_highest_saddle": [1.0, 1.0, 1.0, 1.0]}, "doubts": ["A single product has to lose its energy in collisions, so at a reactor's low pressure the rate can be far lower, or the product may fall apart in another way."], "run_times": ["search over shapes, conformers and spins, with the learned potential OrbMol-v2, 3 runs (5 to 24 atoms): 13 to 330 s each on 4 vCPUs (AMD EPYC, Intel Xeon).", "ωB97X-D3(BJ) relaxations and vibrations, and single points in four functionals, in PySCF, 2 runs (19 to 24 atoms): 2,594 to 13,323 s each on 32 vCPUs (AMD EPYC).", "ωB97X-D3(BJ) relaxations and vibrations, and single points in four functionals, in PySCF (5 atoms): 66 s on 4 vCPUs (AMD EPYC).", "search for a reaction's path, with the learned potential OrbMol-v2, 2 runs (24 atoms): 1,094 to 1,486 s each on 16 vCPUs (AMD EPYC).", "ωB97X-D3(BJ) saddle search and vibrations, and single points in four functionals, in PySCF (24 atoms): 10,400 s on 32 vCPUs (AMD EPYC)."]}